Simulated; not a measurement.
{"subject": "a clean grain boundary", "material": "NiSi2 (fluorite)", "boundary": "Σ3 (11-1)/(-1-15)[1-10] asymmetric tilt boundary", "method": "Plane-wave PAW DFT in our DFT code, at 0 K, without vibrations or spin–orbit coupling. The cell is a periodic bicrystal of 93 atoms, with two equivalent boundaries about 16 Å apart. r²SCAN relaxed its atoms (to 0.01 eV/Å, from a shaken start in place of the program's test for saddles) and its third vector, with the other two held at r²SCAN's bulk lattice. The boundary's energy is the bicrystal's excess over the perfect crystal, on the same k-points in the plane. The work of separation is the energy to part one boundary into two faces in 2 times its repeat, so it has no plastic work and no larger reconstruction. The faces are as the cut leaves them, and may keep part of the boundary. They may also be rough, or rebuild within that repeat as they relax. r²SCAN relaxed the faces on a coarser mesh, and their energy is on one as fine as the bicrystal's. Wherever its k-points in the plane aren't the bicrystal's, the work counts from a further single point of the bicrystal on them. The values in PBEsol and RPBE are single points on r²SCAN's structures, scaled evenly to each method's own bulk volume. The bicrystal's mesh has 96 k-points, a Gaussian smearing of 0.15 eV is extrapolated to none, and the smooth cutoff's middle is 480 eV in r²SCAN, 450 eV in PBEsol and 450 eV in RPBE. The search for lower electronic states was on for these energies.", "search": "Potentials only proposed the structures. 884 trials, many with annealing, varied the grains' slide and the boundary's number of atoms, in repeats of up to 2 coincidence cells, at the crystal's own composition. Most ran on the learned potential NEP89, and the learned potential PET-MAD ranked the best. The first two searches, which were independent, ended on the same energy. r²SCAN relaxed 4 candidates, and this is the lowest that ended soundly, or the simplest within 0.003 J/m² plus 0.7% of it. The cut is the weaker in r²SCAN of the two weakest that the potential found in 690 trials, in the boundary's own repeat and a larger one. It tried flat and wavy cuts, and others from annealing which side each atom goes to, on a fitted count of broken bonds.", "lab_check": "Our energies of conducting compounds' boundaries have no lab check, as we found no usable measurement.", "our_tests": "These are of samples from all our crystals. Of 62 boundaries searched again, about three times as long and from other seeds, 4 fell by 3 to 5% in energy and no other by over 1%. In 30, grains 1.7 times as thick changed the energy by 1.3% on average (at most 6.5%), and the excess volume by 0.03 Å (10% of its mean). Relaxing 13 again, with no symmetry and the program's own tolerances and test for saddles, left 12 within 0.5%, while one grain of the other transformed. On six, VASP's r²SCAN was within 3% of our DFT code's in the work of separation, and in the energy within 4%, or 0.003 J/m² for a twin of 0.02.", "doubts": ["Its work of separation is an upper bound, as a larger repeat or a further search may find a weaker cut."], "geometry": {"disorientation_deg": 60, "lower_grain's_directions": {"x": "[1-10]", "y": "[-1-1-2]"}, "r²SCAN_lattice_constants_A": [5.386, 5.386, 5.386], "in_series": ["the misorientation of the (111) twin, on other planes through [1-10], at 70.5° (the plane's inclination to (111))"]}, "boundary_energy_J_m2": {"r²SCAN": 0.594, "PBEsol": 0.544, "RPBE": 0.494}, "work_of_separation_J_m2": {"r²SCAN": 2.2, "PBEsol": 2.46, "RPBE": 1.7}, "agreement": "The methods agree on the sign of the boundary's energy, and span 17% of r²SCAN's value. The methods agree on the sign of the work of separation, and span 35% of r²SCAN's value.", "r²SCAN_plain_faces": {"about": "r²SCAN relaxed the perfect crystal's slab, 14 Å thick or more and in its smallest repeat, at the flat cut on this plane that the potential found weakest. Where the grains' planes differ, it's the mean of their two slabs. The work to those faces is the work of that cleaving less the boundary's energy.", "work_of_cleaving_the_perfect_crystal_J_m2": 2.71, "work_of_separation_to_those_faces_J_m2": 2.12}, "r²SCAN_form": {"about": "A bond joins unlike atoms within 2.92 Å, so any between like atoms go uncounted. An atom is disturbed if its nearest shells, of twelve or more atoms, lie, as a root mean square, over a tenth of the shortest bond from their places in either grain. A hole's radius is the distance from its middle to the nearest nucleus. Counts are for one boundary.", "excess_volume_A3_per_A2": 0.1, "repeat_in_coincidence_cells": 1, "repeat's_area_A2": 37.7, "the_boundary's_plane_is": "no mirror or glide plane", "disturbed_atoms_per_nm2": 47.8, "net_bonds_missing_per_nm2": 8.0, "bonds_cut_in_separation_per_nm2": 17.2, "shortest_distances_A": {"bicrystal": {"Ni–Ni": 2.51, "Ni–Si": 2.23, "Si–Si": 2.36}, "bulk": {"Ni–Ni": 3.81, "Ni–Si": 2.33, "Si–Si": 2.69}}, "roomiest_hole's_radius_A": {"bicrystal": 2.33, "bulk": 2.33}}, "r²SCAN_sites": {"about": "The 12 most disturbed of the boundary's unlike sites, and then the bulk's.", "columns": ["element", "height_over_the_boundary_A", "in_each_repeat", "bonds", "shortest_bond_A", "mean_bond_A", "voronoi_volume_A3", "bader_charge_e"], "rows": [["Si", -0.39, 1, 3, 2.28, 2.3, 14.3, 0.5], ["Si", -0.16, 1, 5, 2.35, 2.37, 13.7, 0.46], ["Ni", -0.87, 1, 8, 2.35, 2.38, 12.1, -0.73], ["Si", 1.24, 1, 3, 2.33, 2.37, 14.9, 0.34], ["Si", 1.01, 1, 3, 2.36, 2.37, 14.7, 0.24], ["Ni", -1.21, 1, 7, 2.23, 2.31, 11.1, -0.94], ["Ni", 1.23, 1, 7, 2.25, 2.33, 11.3, -0.86], ["Si", 1.9, 1, 3, 2.31, 2.32, 14.4, 0.31], ["Si", 0.52, 1, 4, 2.27, 2.34, 13.8, 0.46], ["Si", -1.89, 1, 4, 2.29, 2.34, 13.9, 0.42], ["Ni", -1.06, 1, 7, 2.26, 2.3, 12.1, -0.95], ["Si", -1.69, 1, 4, 2.34, 2.38, 15.2, 0.37], ["Ni", "bulk", null, 8, 2.33, 2.33, 11.0, -0.98], ["Si", "bulk", null, 4, 2.33, 2.33, 14.0, 0.49]]}, "r²SCAN_other_forms": [{"repeat_in_coincidence_cells": 1, "boundary_energy_J_m2": 0.604, "excess_volume_A3_per_A2": 0.17}, {"repeat_in_coincidence_cells": 2, "boundary_energy_J_m2": 0.691, "excess_volume_A3_per_A2": 0.18}], "r²SCAN_structure": {"about": "The relaxed bicrystal, in Cartesian Å. One boundary lies at z = 16.17, and the other at about -1.", "cell": [[3.809, 0.0, 0.0], [1.904, 9.895, 0.0], [0.0, 0.865, 32.337]], "atoms": ["Si 1.90 6.69 0.24", "Si 3.81 3.33 0.40", "Si 1.90 0.03 0.44", "Si 1.90 8.79 1.80", "Si 3.81 5.54 1.87", "Si 1.90 2.21 1.99", "Ni 1.90 6.63 2.68", "Ni 3.81 9.87 2.73", "Ni 3.81 3.32 2.74", "Si 1.90 4.44 3.46", "Si 3.81 1.10 3.48", "Si 3.81 7.68 3.49", "Si 1.90 6.61 5.01", "Si 3.81 9.87 5.04", "Si 3.81 3.31 5.04", "Ni 1.90 4.42 5.80", "Ni 3.81 1.10 5.80", "Ni 3.81 7.68 5.84", "Si 1.90 2.21 6.56", "Si 1.90 8.79 6.59", "Si 3.81 5.49 6.59", "Si 1.90 4.40 8.13", "Si 3.81 1.10 8.13", "Si 3.81 7.68 8.16", "Ni 1.90 2.21 8.89", "Ni 1.90 8.80 8.92", "Ni 3.81 5.48 8.92", "Si 1.90 6.58 9.68", "Si 3.81 9.91 9.68", "Si 3.81 3.29 9.71", "Si 1.90 2.21 11.23", "Si 1.90 8.79 11.25", "Si 3.81 5.45 11.26", "Ni 1.90 6.57 11.98", "Ni 3.81 9.92 11.99", "Ni 3.81 3.27 12.04", "Si 3.81 7.68 12.73", "Si 1.90 4.35 12.85", "Si 3.81 1.10 12.92", "Si 3.81 9.86 14.28", "Si 1.90 6.56 14.32", "Si 3.81 3.20 14.48", "Ni 3.81 7.66 14.96", "Ni 1.90 4.41 15.11", "Ni 3.81 0.96 15.30", "Si 3.81 5.48 15.77", "Si 1.90 8.61 16.00", "Si 1.90 0.58 16.69", "Si 3.81 2.38 17.18", "Ni 3.81 8.26 17.40", "Si 1.90 4.06 17.41", "Si 3.81 6.02 18.07", "Ni 1.90 1.93 18.51", "Si 1.90 7.78 18.59", "Si 3.81 9.62 19.19", "Ni 1.90 5.52 19.29", "Si 3.81 1.54 19.73", "Si 1.90 3.39 20.25", "Ni 1.90 9.21 20.45", "Si 3.81 5.16 20.62", "Si 1.90 6.99 21.13", "Ni 3.81 3.02 21.55", "Si 3.81 8.85 21.73", "Si 3.81 0.79 22.25", "Ni 3.81 6.62 22.42", "Si 1.90 2.65 22.81", "Si 3.81 4.48 23.33", "Ni 3.81 10.33 23.53", "Si 1.90 6.28 23.73", "Si 3.81 8.11 24.24", "Ni 1.90 4.14 24.64", "Si 1.90 9.97 24.81", "Si 1.90 1.91 25.33", "Ni 1.90 7.74 25.51", "Si 3.81 3.77 25.93", "Si 1.90 5.60 26.44", "Ni 3.81 1.55 26.61", "Si 3.81 7.37 26.81", "Si 1.90 9.22 27.33", "Ni 3.81 5.24 27.77", "Si 1.90 1.14 27.87", "Si 3.81 2.98 28.47", "Ni 3.81 8.83 28.55", "Si 1.90 4.74 28.99", "Si 3.81 6.70 29.65", "Ni 1.90 2.50 29.66", "Si 1.90 8.38 29.88", "Si 3.81 10.18 30.37", "Si 3.81 2.15 31.05", "Si 1.90 5.28 31.28", "Ni 1.90 9.80 31.76", "Ni 3.81 6.35 31.95", "Ni 1.90 3.10 32.10"]}, "run_times": ["search for the boundary's low forms, on the learned potential NEP89 (in LAMMPS) and the learned potential PET-MAD, 2 runs: 761 to 1,053 s each on 16 vCPUs (AMD EPYC).", "r²SCAN relaxation of the bulk, in our DFT code (3 atoms): 19 s on 16 vCPUs (AMD EPYC).", "r²SCAN relaxation of one form of the boundary, with single points of it and of the perfect crystal, in our DFT code, 3 runs (81 to 93 atoms): 289 to 379 s each on 16 vCPUs (AMD EPYC).", "r²SCAN relaxation of one form of the boundary, with single points of it and of the perfect crystal, in our DFT code (174 atoms): 487 s on 32 vCPUs (AMD EPYC).", "r²SCAN single points of the bicrystal and the perfect crystal, in our DFT code, 2 runs (84 to 93 atoms): 1,531 to 1,709 s each on 16 vCPUs (AMD EPYC).", "search for the weakest cut, on the learned potential PET-MAD, 2 runs (93 to 186 atoms): 154 to 211 s each on 16 vCPUs (AMD EPYC).", "r²SCAN relaxation and single point of the cleaved cell, in our DFT code, 2 runs (93 atoms): 856 to 925 s each on 32 vCPUs (AMD EPYC).", "search for the weakest cut, by annealing on broken bonds and then on the learned potential PET-MAD, 2 runs (93 to 186 atoms): 160 to 392 s each on 16 vCPUs (AMD EPYC, Intel Xeon).", "r²SCAN relaxation and single point of the cleaved cell, in our DFT code, 3 runs (42 to 186 atoms): 24 to 81 s each on one H100.", "r²SCAN single point of the bicrystal, on the k-points of its wider cleaved cell, in our DFT code (93 atoms): 35 s on one H100.", "PBEsol relaxation of the bulk, in our DFT code (3 atoms): 17 s on 16 vCPUs (AMD EPYC).", "PBEsol single points of the bicrystal and the perfect crystal, in our DFT code (93 atoms): 702 s on 16 vCPUs (AMD EPYC).", "PBEsol single point of the cleaved cell, in our DFT code (186 atoms): 38 s on one H100.", "PBEsol single point of the bicrystal, on the k-points of its wider cleaved cell, in our DFT code (93 atoms): 24 s on one H100.", "RPBE relaxation of the bulk, in our DFT code (3 atoms): 24 s on 16 vCPUs (AMD EPYC).", "RPBE single points of the bicrystal and the perfect crystal, in our DFT code (93 atoms): 653 s on 16 vCPUs (AMD EPYC).", "RPBE single point of the cleaved cell, in our DFT code (186 atoms): 38 s on one H100.", "RPBE single point of the bicrystal, on the k-points of its wider cleaved cell, in our DFT code (93 atoms): 22 s on one H100.", "r²SCAN single points of the bicrystal and the perfect crystal, in our DFT code (174 atoms): 1,250 s on 32 vCPUs (AMD EPYC).", "search for the perfect crystal's weakest flat cut, on the learned potential PET-MAD (15 atoms): 23 s on 8 vCPUs (AMD EPYC).", "r²SCAN relaxation and single point of the cleaved cell, in our DFT code (15 atoms): 68 s on 8 vCPUs (AMD EPYC 9755)."]}